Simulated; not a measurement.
{"formula": "Ba2YAlSe5", "space_group": "P-1", "property": "Bader charges", "method": {"name": "r²SCAN+rVV10, with Bader's analysis of the density", "program": "our DFT code", "known_error": "In our tests on over 100 crystals, our DFT code's and VASP's mean charges of an element differed by 0.01 e in the median, and by about 0.3 e at most, in perchlorates, where our DFT code's match a calculation with all the electrons."}, "notes": ["Sites are numbered by element in the order of the structure's list, and are given only where an element's atoms differ by 0.05 e or more.", "A Bader charge is not an oxidation state: in a salt it's usually smaller, and in an alloy it also counts how the atoms share the space.", "Our own script averages the atoms' charges, and gives any maximum of the density on a bond between two like atoms of a non-metal or metalloid to those atoms.", "The remaining notes are on the crystal's structure and ground state.", "The gap in r²SCAN+rVV10 is typically 20 to 30% too narrow, by our tests."], "values": {"mean_charges_e": {"Ba": 1.47, "Y": 1.96, "Al": 2.22, "Se": -1.43}, "charges_of_unlike_sites_e": {"Se1": -1.43, "Se2": -1.34, "Se3": -1.47, "Se4": -1.44, "Se5": -1.45}, "mean_basin_volumes_Å3": {"Ba": 27.1, "Y": 15.5, "Al": 5.8, "Se": 37.4}}, "structure": {"cell": {"a": 7.293, "b": 8.683, "c": 9.424, "alpha": 103.57, "beta": 102.9, "gamma": 107.46}, "sites": [["Ba", "2i", 0.1308, 0.4759, 0.2893], ["Ba", "2i", 0.1627, 0.991, 0.2951], ["Y", "2i", 0.4977, 0.2295, 0.998], ["Al", "2i", 0.3044, 0.3717, 0.6899], ["Se", "2i", 0.008, 0.7582, 0.5057], ["Se", "2i", 0.2037, 0.9108, 0.9453], ["Se", "2i", 0.2117, 0.4076, 0.9252], ["Se", "2i", 0.4815, 0.6499, 0.6876], ["Se", "2i", 0.488, 0.1866, 0.6852]], "relaxed_in": "r²SCAN+rVV10", "starting_structure": "a guess, made by putting other elements into another crystal's structure, and relaxing or resizing it with learned potentials"}, "ground_state": {"method": "r²SCAN+rVV10", "program": "our DFT code", "energy_above_hull_meV_per_atom": 0, "magnetic_order": "none"}, "run_times": {"this_property": ["Our DFT code, r²SCAN+rVV10 single point with Bader charges (18 atoms, 80 k-points): 25 s on 16 vCPUs (AMD EPYC)."]}}